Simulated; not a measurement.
{"formula": "Sm2H4S", "space_group": "R-3m", "property": "Bader charges", "method": {"name": "r²SCAN, with Bader's analysis of the density", "program": "our DFT code", "known_error": "In our tests on ten compounds of lanthanides with 4f in the core, our DFT code's charge on the lanthanide was 0.03 to 0.08 e higher than VASP's, and no other element's differed by more."}, "notes": ["A Bader charge is not an oxidation state: in a salt it's usually smaller, and in an alloy it also counts how the atoms share the space.", "Our own script averages the atoms' charges, and gives any maximum of the density on a bond between two like atoms of a non-metal or metalloid to those atoms.", "The remaining notes are on the crystal's structure and ground state.", "Sm is calculated as trivalent, with its 4f electrons held in the core, so their moment and levels are left out. Its PAW file is pslibrary's, regenerated with an added f projector that was set by agreement with VASP.", "Sm's empty 4f level may really lie below the conduction band, and narrow the gap.", "The gap in r²SCAN is typically 20 to 30% too narrow, by our tests."], "values": {"mean_charges_e": {"Sm": 1.89, "H": -0.62, "S": -1.3}, "mean_basin_volumes_Å3": {"Sm": 16.6, "H": 8.0, "S": 24.9}}, "structure": {"cell": {"a": 3.825, "c": 21.312}, "sites": [["Sm", "6c", 0, 0, 0.2445], ["H", "6c", 0, 0, 0.137], ["H", "6c", 0, 0, 0.432], ["S", "3a", 0, 0, 0]], "relaxed_in": "r²SCAN", "starting_structure": "a guess, made by putting other elements into another crystal's structure, and relaxing or resizing it with learned potentials"}, "ground_state": {"method": "r²SCAN", "program": "our DFT code", "energy_above_hull_meV_per_atom": 0, "magnetic_order_without_4f_moments": "none"}, "run_times": {"this_property": ["Our DFT code, r²SCAN single point with Bader charges (7 atoms, 500 k-points): 7 s on 4 vCPUs (Intel Xeon)."]}}